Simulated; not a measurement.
{"formula": "MgPdAl3", "space_group": "Pnma", "property": "plasma frequency and Fermi velocity", "method": {"name": "r²SCAN", "program": "The DFT code and BoltzTraP2 26.3.1", "known_error": "In our tests on 28 metals, its plasma frequencies missed the measured ones by 13% in the median and were mostly too high, most of all in the magnets Fe and FeSn, at 1.7 and 2.6 times the measured."}, "notes": ["BoltzTraP2 interpolated the bands from 720 irreducible k-points. The sums over the Fermi surface are at 300 K, without spin–orbit coupling. The plasma frequency is Drude's, unscreened. All electrons are taken to have one mean free path λ, which isn't calculated. Correlations that make electrons heavier are left out."], "caution": "The crystal's structure or ground state is in some doubt; see the notes after the results.", "values": {"plasma_frequency_eV": 4.69, "rms_fermi_velocity_1e5_m_per_s": 7.38, "resistivity_times_mean_free_path_1e-16_ohm_m2": 17.8, "lowest_plasma_frequency_eV": 3.84, "highest_plasma_frequency_eV": 5.98, "resistivity_times_mean_free_path_along_best_axis_1e-16_ohm_m2": 11.4, "resistivity_times_mean_free_path_along_worst_axis_1e-16_ohm_m2": 25.7}, "structure": {"cell": {"a": 8.269, "b": 3.941, "c": 10.796}, "sites": [["Mg", "4c", 0.1567, 0.25, -0.0149], ["Pd", "4c", 0.1563, 0.25, 0.3714], ["Al", "4c", 0.0402, 0.25, 0.5884], ["Al", "4c", 0.3187, 0.25, 0.7151], ["Al", "4c", 0.4355, 0.25, 0.286]], "relaxed_in": "r²SCAN", "starting_structure": "a guess, made by putting other elements into a known structure and scaling its cell"}, "ground_state": {"method": "r²SCAN", "program": "dft", "energy_above_hull_meV_per_atom": 61, "magnetic_order": "none"}, "notes_on_the_results": {"notes": ["The plasma frequency is 5.98 eV along b, 3.93 along c and 3.84 along a, with a root mean square of 4.69. On their own k-mesh, these sums have 0.27 states per eV and atom at the Fermi level.", "The resistivity times λ is 11.4 × 10⁻¹⁶ Ω m² along b, 23.5 along c and 25.7 along a, with a harmonic mean of 17.8.", "The remaining notes are on the crystal's structure and ground state.", "The crystal's relaxation moved far from the starting structure."]}, "run_times": {"this_property": ["r²SCAN single point with band energies, 7 runs (20 atoms, 120 k-points): from 10 s (bands at 46 k-points) to 35 s (bands at 720 k-points) on 16 vCPUs (AMD EPYC), summing to 2.4 min.", "BoltzTraP2, band interpolation and Boltzmann transport, 4 runs (20 atoms, 12 bands): from 5 s (46 irreducible k-points) to 9 s (720 irreducible k-points) on 4 vCPUs (AMD EPYC), summing to 27 s.", "Together these used 39 vCPU-minutes."]}}